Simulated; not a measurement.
{"formula": "TeS", "space_group": "P1", "property": "effective masses", "method": {"name": "r²SCAN+rVV10 without spin–orbit coupling or phonons, as the bare bands' conductivity masses, averaged over each edge's carriers at 300 K", "program": "The DFT code and BoltzTraP2 26.3.1", "known_error": "In our tests against HSE06 with spin–orbit coupling, r²SCAN's mean masses were 8% off for the electrons of 12 semiconductors and 13% off for the holes of nine, which were mostly too light."}, "notes": ["A carrier's mass is the harmonic mean over directions.", "The distance to the next band is the least at one k-point, among the states within 0.1 eV of the edge.", "Spin–orbit coupling on its heavy atoms can change the masses markedly.", "Coordinates of k are in the reciprocal axes of the conventional cell.", "The remaining notes are on the crystal's structure and ground state.", "Without spin–orbit coupling, a narrow gap in r²SCAN+rVV10 of a compound of Sb, Te, Hg or Tl can be too wide as well as too narrow.", "With spin–orbit coupling a gap in r²SCAN+rVV10 is usually too narrow, so it needn't be nearer the real one than the gap without."], "structure": {"cell": {"a": 4.274, "b": 4.384, "c": 10.332, "alpha": 89.4, "beta": 89.12, "gamma": 62.41}, "sites": [["Te", "1a", 0, 0, 0], ["Te", "1a", 0.0013, 1.0016, 0.524], ["Te", "1a", 0.7335, 0.7283, 0.3352], ["S", "1a", 0.5356, 0.1928, 0.1678], ["S", "1a", 0.5262, 0.2045, 0.6948], ["S", "1a", 0.725, 0.8136, 0.8319]], "relaxed_in": "r²SCAN+rVV10", "starting_structure": "a guess, made by putting other elements into another crystal's structure, and relaxing or resizing it with learned potentials"}, "values": {"electron_mass_mₑ": 0.58, "electron_masses_by_direction_mₑ": {"at 14° from a": 0.38, "at 14° from the normal to the ac plane": 0.56, "at 4° from c": 1.3}, "electron_density_of_states_mass_mₑ": 0.65, "effective_density_of_conduction_states_at_300_K_per_cm3": 1.3e+19, "conduction_bottom_at": "Γ", "distance_to_the_next_conduction_band_eV": 0.3, "hole_mass_mₑ": 0.4, "hole_masses_by_direction_mₑ": {"at 30° from the normal to the ab plane": 0.19, "at 28° from a": 0.63, "at 11° from the normal to the ac plane": 1.6}, "hole_density_of_states_mass_mₑ": 1.3, "effective_density_of_valence_states_at_300_K_per_cm3": 3.8e+19, "valence_top_at": "near k = (−0.4, 0.14, 0.09)", "distance_to_the_next_valence_band_eV": 0.47}, "ground_state": {"method": "r²SCAN+rVV10", "program": "dft", "energy_above_hull_meV_per_atom": 38, "magnetic_order": "none"}, "run_times": {"this_property": ["r²SCAN+rVV10 single point with band energies, 5 runs (6 atoms, 50 k-points): from 8 s (bands at 320 k-points) to 15 s (bands at 262 k-points) on 16 vCPUs (AMD EPYC), summing to 60 s.", "r²SCAN+rVV10 single point with band energies (6 atoms, 50 k-points, bands at 1 k-point): 5 s on 4 vCPUs (AMD EPYC).", "BoltzTraP2, band interpolation and Boltzmann transport (6 atoms, 5 bands, 662 irreducible k-points): 9 s on 4 vCPUs (Intel Xeon).", "Together these used 17 vCPU-minutes."]}}